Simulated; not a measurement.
{"formula": "Sc2Hf", "space_group": "C2/m", "property": "magnetic ground state among collinear orders", "method": {"name": "r²SCAN", "program": "dft", "known_error": "On metals with no moment on V to Ni or in an f shell in our tests, it told rightly whether a magnet has a net moment or is an antiferromagnet in 4 of 7, gave moments to 7 of 18 that have no magnetic order, and made weak magnets' moments several times too large. Its competing phases and elements may have used any of our builds. Put on one zero, their energies agreed within 0.13 meV per atom in nine of ten, but about one magnetic run in fifty ended in another state."}, "notes": ["The moments are spins alone, and a site's is that within a sphere whose radius is about 0.4 of its atom's shortest bond.", "A label such as Sc1 counts that element's sites, in the structure's order.", "The values with spin–orbit coupling rest on a further run, with no atom moved and the spins started along c. All the others leave it out.", "The polarisation is averaged over about 0.1 eV."], "caution": "Some of these results are doubtful; see the notes after them.", "structure": {"cell": {"a": 11.831, "b": 3.259, "c": 7.603, "beta": 103.51}, "sites": [["Sc", "4i", 0.1327, 0, 0.03], ["Sc", "4i", 0.1909, 0, 0.6373], ["Hf", "4i", 0.4775, 0, 0.6904]], "relaxed_in": "r²SCAN", "starting_structure": "a guess, made by putting other elements into another crystal's structure, and relaxing or resizing it with learned potentials"}, "values": {"magnetic_order": "ferromagnetic", "kind_of_order_is_decided_in_this_method": false, "net_moment_μB_per_formula_unit": 0.6, "magnetisation_T": 0.098, "site_moments_μB": {"Sc1": 0.22, "Sc2": 0.16, "Hf": -0.04}, "spin_polarisation_at_fermi_level_percent": 27, "with_spin_orbit": {"sizes_of_spin_moments_μB": {"Sc": 0.19}, "net_spin_moment_μB_per_formula_unit": 0.61}, "without_it_on_the_same_k_points": {"sizes_of_spin_moments_μB": {"Sc": 0.19}, "net_spin_moment_μB_per_formula_unit": 0.61}, "list_of_orders": [{"order": "parallel spins", "energy_meV_per_magnetic_atom": 0}, {"order": "spins opposed in all of the Sc1–Sc1 pairs at 3.07 Å, all of the Sc1–Sc2 pairs at 3.22 Å, none at 4.51 Å and none of the Sc1–Sc1 pairs at 7.22 Å", "energy_meV_per_magnetic_atom": 0.9}, {"order": "spins opposed in none of the Sc1–Sc1 pairs at 3.07 Å, none of the Sc1–Sc2 pairs at 3.22 Å, all at 4.51 Å and all of the Sc1–Sc1 pairs at 7.22 Å (0.2 μB on only half of the Sc)", "energy_meV_per_magnetic_atom": 1.0}]}, "ground_state": {"method": "r²SCAN", "program": "dft", "energy_above_hull_meV_per_atom": 20}, "notes_on_the_results": {"notes": ["By their coarse meshes of k-points, the list's energies can be several meV off.", "The magnetic order is undecided, since the lowest states are too close to rank with confidence. One of them has opposed spins and no net moment, and the values are for another. DFT often gives a metal weak moments that the real one lacks, so this one's may not be real.", "This is the lowest state found from 27 collinear starts. The list's distances and energies, per Sc, are from rougher runs with fewer k-points, on the structure relaxed from parallel spins. With the two compared states relaxed and with the full k-points, the best other state lies 0.6 meV per Sc higher. The list leaves out further states, from +1.0 up."]}}